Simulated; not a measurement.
{"reaction": "AlH(CH3)2 + CH3CH(CH3)OH → AlH(CH3CH(CH3)O)(CH3) + CH4", "what": "Protolysis in the gas: the CH3CH(CH3)O of CH3CH(CH3)OH takes the place of CH3 on Al, and that leaves with its H.", "abbreviations": {"CH3CH(CH3)O": "isopropoxide"}, "about": "One reaction of two uncharged molecules in the gas. The first is a precursor for atomic layer or chemical vapour deposition, a fragment of one or the product of its earlier exchanges, and the other a co-reactant, etchant, by-product or radical that it may meet. Such reactions run where doses overlap, and are only analogues of those on a surface. The reaction was listed by rule, so the same pair may react faster in another way, and its molecules may never have been made. Each is taken as a monomer, though some, such as BH3 and many of Al's, dimerise. Formulas show which atoms are joined, and no multiple bonds.", "method": {"program": "PySCF 2.15.1, in Gaussian basis sets with density fitting. Elements beyond Kr have scalar-relativistic core potentials, and lighter ones no relativity.", "search": "The learned potential OrbMol-v2 searched each molecule's shapes, conformers and spins. It sought the path from random guesses with the bonds half made, and by drawing the free molecules together, and followed each saddle down on both sides. Isomers of one complex are taken to interconvert freely.", "structures": "The lowest few forms of each molecule and the lowest path's saddles were relaxed in ωB97X-D3(BJ), in def2-TZVP with def2-SVP on C and H. So were that path's intermediates, and the reactants' complex and the deepest one where the potential binds them by over 34 kJ/mol, in one whole spin. That functional also gave the harmonic vibrations (by finite differences), the dipoles, the Mayer bond orders and the Hirshfeld charges, whose free atoms are spherical, spin-restricted Hartree–Fock ones.", "energies": "Single points on those structures in def2-TZVPD, with no counterpoise correction. ωB97M-V is the main method, and each molecule has the spin that is lowest in it. Open shells are unrestricted, and so is a singlet saddle, pair's complex or molecule with a partly filled d shell, where ωB97X-D3(BJ) finds that lower. Those states were tested for stability only in that functional, from which the others start. The d⁰ molecules of Cr, Ru and Os were tested too, unless a doubt says otherwise, but are taken as open shells only where all four functionals prefer that by 8 kJ/mol or more, since exact exchange favours it. Other singlet molecules are restricted and untested. r²SCAN has no exact exchange, and usually puts barriers too low. Spin–orbit coupling is left out, but for the levels of free O, OH and halogen atoms, which are from separate first-order PBE0 runs in our DFT code.", "CCSD(T)": "On restricted Hartree–Fock orbitals with a frozen core, in def2-TZVPP, plus MP2's change on going to def2-QZVPP. It isn't extrapolated to a complete basis. Transition metals' outer s and p shells, and the d shells of Ga to Br and In to I, are correlated in these valence bases with no counterpoise correction, which overbinds their saddles and complexes (by up to 26 kJ/mol, or 39%, in a few tests in MP2).", "thermal_terms": "Ideal gases at 1 bar, of rigid rotors with unscaled harmonic vibrations, each in one conformer. The entropy of modes under about 100 cm⁻¹ is damped by Grimme's formula. All the methods share these terms.", "rates": "Transition-state theory from the free reactants over each saddle, with Eckart's tunnelling. That is in series with their meeting, as hard spheres 5 Å across, and with the products' parting, by detailed balance with such a meeting (or for a single product, with its falling apart at kT/h). They're forward rates, in the limit of high pressure, with any complex in a steady state. An error of 10 kJ/mol changes one eightfold at 300 °C. The shared entropies' error can be tenfold too, and isn't in the spread."}, "known_errors": ["Against measurements on small molecules, ωB97M-V missed three of our five marks. Its reaction enthalpies are off by 7 kJ/mol on average (8%) in 27 cases with no transition metal, which passed, and by 20 (24%) in 14 with one, which missed. Its 16 rates of abstraction are off threefold on average, which passed. Its 12 other rates are off twentyfold, and their changes between like cases by 106%, which missed. The worst are its only two of transition metals: Ti(NMe2)4 with NH3 is ten million times too slow, for no known reason, and Fe(CO)4 with H2, which changes spin, 20,000 times too fast. Its 20 activation energies are off by 7 kJ/mol (42%), which missed. In that order CCSD(T), which lacks that Ti case, is off by 6%, 16%, elevenfold, eightfold and 21%. Four more cases have no calculated rate. Nearly all the rates are of silanes and germanes, and none is of Mo, W, Ru, Rh or Ir, nor of an exchange between centres, a silylation, an addition to an oxo or a transfer of O.", "In 47 random cases with a rate, most of them small, a separate search from other random starts gave one over ten times higher in 1 (2%), by 300,000 times, and over ten times lower in 2.", "DFT refines only the potential's lowest saddle for a stage, unless that fails. "], "molecules": {"AlH(CH3)2": {"spin": "singlet", "reacting_bonds": ["Al–C 1.95 Å, order 1.06"], "charges_e": ["Al +0.55"], "dipole_D": 0.75, "symmetry_number": 2}, "CH3CH(CH3)OH": {"spin": "singlet", "reacting_bonds": ["H–O 0.96 Å, order 0.98"], "dipole_D": 1.7, "symmetry_number": 1}, "AlH(CH3CH(CH3)O)(CH3)": {"spin": "singlet", "reacting_bonds": ["Al–O 1.70 Å, order 1.16"], "charges_e": ["Al +0.58"], "dipole_D": 0.26, "symmetry_number": 1}, "CH4": {"spin": "singlet", "reacting_bonds": ["H–C 1.10 Å, order 1.00"], "dipole_D": 0.0, "symmetry_number": 12}}, "reaction_enthalpy_at_298_K_kJ_mol": {"ωB97M-V": -145.9, "PW6B95-D3(BJ)": -148.2, "PBE0-D3(BJ)": -140.2, "r²SCAN-D4": -149.9, "CCSD(T)": -148.5, "range": "9.7 kJ/mol, 7% of their mean size", "signs": "agree"}, "of_which_zero_point_kJ_mol": 1.0, "reaction_entropy_at_298_K_J_mol_K": -41.6, "ωB97M-V_reaction_free_energy_at_1_bar_kJ_mol": {"100 °C": -129.9, "200 °C": -125.0, "300 °C": -119.8, "400 °C": -114.5}, "paths": [{"whole_spin": "singlet", "tries": 176, "path": "The lowest found. A lower one may exist.", "stages": [{"saddle_between": "the reactants' complex and the products' complex, by descents on the potential, whose saddle is like this one", "imaginary_mode_cm-1": "1319i", "enthalpy_over_the_free_reactants_at_298_K_kJ_mol": {"ωB97M-V": -24.4, "PW6B95-D3(BJ)": -24.0, "PBE0-D3(BJ)": -33.0, "r²SCAN-D4": -43.4, "CCSD(T)": -22.7, "range": "20.7 kJ/mol, 70% of their mean size", "signs": "agree"}, "of_which_zero_point_kJ_mol": -2.1, "entropy_at_298_K_J_mol_K": -183.1, "parting": ["Al–C 2.14 Å, order 0.66", "H–O 1.20 Å, order 0.45"], "forming": ["Al–O 1.87 Å, order 0.62", "H–C 1.47 Å, order 0.39"], "other_bonds_between_the_two": ["Al–H 1.80 Å, order 0.14"], "charge_on_the_first_reactants_atoms_e": -0.04, "structure_Å": "Al 0.00 0.00 0.00; C 1.47 -0.34 1.23; H 2.45 -0.06 0.79; H 1.36 0.23 2.17; H 1.53 -1.40 1.50; C 0.17 1.94 -0.88; H -0.53 2.42 -1.58; H 1.17 2.37 -1.01; H -0.18 2.28 0.12; H -1.52 -0.28 0.37; C -0.26 -0.96 -4.06; H -1.02 -1.40 -4.73; H 0.70 -1.47 -4.24; H -0.14 0.10 -4.32; C -0.67 -1.11 -2.60; H -1.63 -0.59 -2.44; C -0.83 -2.57 -2.18; H -1.60 -3.07 -2.79; H -1.14 -2.64 -1.13; H 0.12 -3.11 -2.31; O 0.33 -0.51 -1.77; H 0.26 0.68 -1.64"}], "lowest_complexes_found": [{"what": "the reactants' complex", "enthalpy_over_the_free_reactants_at_298_K_kJ_mol": {"ωB97M-V": -89.4, "PW6B95-D3(BJ)": -87.6, "PBE0-D3(BJ)": -87.4, "r²SCAN-D4": -91.5, "range": "4.1 kJ/mol, 5% of their mean size", "signs": "agree"}, "entropy_at_298_K_J_mol_K": -175.1, "parting": ["Al–C 1.98 Å, order 1.01", "H–O 0.97 Å, order 0.93"], "forming": ["Al–O 2.01 Å, order 0.42", "H–C 2.72 Å, order 0.00"], "charge_on_the_first_reactants_atoms_e": -0.3}]}], "rates": {"°C": [100, 200, 300, 400], "log10_rate_constant_cm3_per_molecule_and_s": {"ωB97M-V": [-12.6, -13.2, -13.6, -13.8], "PW6B95-D3(BJ)": [-12.7, -13.3, -13.6, -13.8], "PBE0-D3(BJ)": [-11.4, -12.3, -12.8, -13.1], "r²SCAN-D4": [-10.1, -11.1, -11.8, -12.3], "CCSD(T)": [-12.9, -13.4, -13.7, -13.9], "range": [2.8, 2.3, 1.9, 1.6]}, "ωB97M-V_log10_chance_per_collision": [-3.2, -3.9, -4.3, -4.5], "ωB97M-V_limited_at_300_°C_by": "a saddle", "ωB97M-V_tunnelling_factor_at_the_highest_saddle": [1.0, 1.0, 1.0, 1.0]}, "doubts": ["Some of these results are doubtful; see the notes after them."], "notes_on_the_results": {"doubts": ["Its highest saddle lies below the free reactants in electronic energy, where transition-state theory overstates the rate. No barrier was sought on the way into the complex before it."]}, "run_times": ["search over shapes, conformers and spins, with the learned potential OrbMol-v2, 4 runs (5 to 17 atoms): 9 to 61 s each on 4 vCPUs (AMD EPYC, Intel Xeon).", "ωB97X-D3(BJ) relaxations and vibrations, and single points in four functionals, in PySCF, 3 runs (5 to 12 atoms): 15 to 201 s each on 4 vCPUs (AMD EPYC).", "ωB97X-D3(BJ) relaxations and vibrations, and single points in four functionals, in PySCF (17 atoms): 554 s on 8 vCPUs (AMD EPYC).", "search for a reaction's path, with the learned potential OrbMol-v2, 2 runs (22 atoms): 693 to 841 s each on 16 vCPUs (AMD EPYC).", "ωB97X-D3(BJ) saddle search and vibrations, and single points in four functionals, in PySCF (22 atoms): 893 s on 8 vCPUs (Intel Xeon).", "ωB97X-D3(BJ) relaxation of a complex, its vibrations, and single points in four functionals, in PySCF (22 atoms): 850 s on 8 vCPUs (AMD EPYC).", "CCSD(T) in a triple-zeta basis, and MP2 in that and a quadruple-zeta one, in PySCF (22 atoms): 3,610 s on 32 vCPUs (Intel Xeon).", "CCSD(T) in a triple-zeta basis, and MP2 in that and a quadruple-zeta one, in PySCF, 2 runs (5 to 10 atoms): 7 to 158 s each on 4 vCPUs (AMD EPYC).", "CCSD(T) in a triple-zeta basis, and MP2 in that and a quadruple-zeta one, in PySCF (12 atoms): 253 s on 8 vCPUs (Intel Xeon).", "CCSD(T) in a triple-zeta basis, and MP2 in that and a quadruple-zeta one, in PySCF (17 atoms): 1,003 s on 16 vCPUs (AMD EPYC)."]}